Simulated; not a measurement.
{"material": "I4₁/amd Sn(100) on P-3m1 ZrSe₂(0001)", "family": "metals on semiconductors and insulators", "design": {"substrate": "ZrSe2", "film": "Sn", "fit": 1}, "method": "One abrupt interface between two stoichiometric slabs in vacuum, at 0 K, with the film strained to the substrate. Each crystal was relaxed beforehand in r²SCAN+rVV10 in VASP. The learned potential PET-MAD ranked its faces and endings, and with D3 chose the arrangement, and but for a ferromagnet set the film's thinning and inner displacements and each slab's far face, which DFT holds as they are. r²SCAN+rVV10 in our DFT code (PAW, 480 eV, dipole correction) relaxed up to 6 Å on each side of the interface, and the same atoms of each slab alone, for up to three pairs of endings. The values are those of the pair with the highest work of separation less what its two cuts cost in the potential. Band edges are those of the unstrained bulk crystals in HSE06, plus any spin–orbit shift from r²SCAN in VASP, lined up by the atoms' potentials in each slab's middle, and followed to the interface along any field there.", "check_against_measurements": {"summary": "The barriers were compared with published measurements on 249 pairs, whatever face was measured and with a pair's two barriers related by its measured gap, and were 0.45 eV off for electrons and 0.53 for holes (root mean square), with the largest misses on wide gaps. Their differences between two substrates under one metal beat predicting none, though for electrons only narrowly without the gaps of over 5 eV, but those between two metals on one substrate didn't: they were 0.44 eV off against 0.38, though 70% of those measured at 0.2 eV or more had the right sign. The works were compared with those of 62 pairs, mostly from liquid drops on ceramics or glass and then raised by 28% (the median by which the solid metals' calculated surface energies exceed their liquids' measured surface tensions), and were 0.76 J/m² too high on average, most of all on nitrides, SiC and diamond, and their differences were worse than predicting none (1.04 against 0.54 J/m²). The dipole is unchecked. Where two metals' barriers were calculated to differ by 0.65 eV or more, the measured difference was typically a third of that, so a ranking of metals is the calculation's, and may not hold in real contacts. The 25 electron barriers that were calculated at 0.6 eV or less, with 1.5 eV or more for holes, were 0.5 eV too low on average. About a fifth of the library was added after this comparison: most of its magnets, ordered alloys and semimetals, every crystal of over 24 atoms, and those with Pr, Nd or a noble gas. Eleven electron barriers with those metals, seven of them Cr's, were then 0.77 eV off, or 0.43 without Cr on BN, which was 2.2 eV too low. Three more were stopped unfinished.", "properties": {"electron barrier": {"bar": "missed, with an error in a change of substrate of 0.63 eV, against a bar of 0.40 and 1.31 for predicting no change", "least_change_taken_as_resolved": "0.65 eV"}, "hole barrier": {"bar": "missed, with an error in a change of substrate of 0.80 eV, against a bar of 0.40 and 1.71 for predicting no change", "least_change_taken_as_resolved": "0.8 eV"}}, "failed": {"a barrier's change between two metals on one substrate": "an error of 0.44 eV, against a bar of 0.40 and 0.38 for predicting no change", "work of separation": "an error in a change of 1.04 J/m², against a bar of 0.45 and 0.54 for predicting no change"}}, "known_limit": "Against measurements of liquid metals on crystals with a gap, this method's works of separation did worse than predicting no change. They are those of ideal, clean faces, and can be many times the measured ones, above all on diamond, SiC and nitrides.", "warnings": ["Nothing tests whether the two crystals would react, or whether this interface could be grown. Other faces, endings or oxygen contents can give very different values."], "caution": "Some of these results are doubtful; see the notes after them.", "substrate": {"formula": "ZrSe2", "space_group": "P-3m1", "lattice_lengths_A": [3.796, 3.796, 6.192], "face": "(0001)", "cells_in_the_ending": 1, "outer_planes_before_relaxing": "Se, Zr at 1.6 Å", "hse06_gap_eV": 0.85, "spin_orbit_coupling_included": true, "bare_ionisation_energy_eV": 5.94, "bare_electron_affinity_eV": 5.1}, "film": {"formula": "Sn", "space_group": "I4_1/amd", "lattice_lengths_A": [5.836, 5.836, 3.185], "face": "(100)", "cells_in_the_ending": 1, "outer_planes_before_relaxing": "Sn₂, Sn₂ at 2.9 Å", "bare_work_function_eV": 4.18}, "fit": "2 cells of Sn(100) on 3 of ZrSe₂(0001), with [01-1] along [1-100], in 37.4 Å² and 52 atoms; the film is strained by +3.2% and −2.4% in the plane and +0.5% along its normal", "values": {"electron_barrier_eV": 0.18, "hole_barrier_eV": 0.66, "work_of_separation_J_per_m2": 0.45, "shortest_distance_across_A": 3.18, "interface_dipole_eV": -1.1}, "standard_errors": {"electron_barrier_eV": 0.2, "hole_barrier_eV": 0.2}, "definitions": {"electron_barrier_eV": "The substrate's conduction edge less the Fermi level.", "hole_barrier_eV": "The Fermi level less the substrate's valence edge.", "work_of_separation_J_per_m2": "The energy to part the interface into two relaxed slabs, with the film still strained.", "shortest_distance_across_A": "The shortest distance between an atom of the substrate and one of the film.", "interface_dipole_eV": "How far joining raises the film's levels against the substrate's, from where a common vacuum level puts them.", "standard_errors": "Rough allowances for tied endings, a field in a slab or charge in r²SCAN's bands. They aren't statistical, and leave out the method's own error."}, "search": ["the learned potential PET-MAD, with D3's dispersion, relaxed 32 placings, and has a work of separation of 0.47 J/m² for this one", "ZrSe₂ ends, before relaxing and in one cell of its face, in Se, Zr at 1.6 Å", "Sn ends, before relaxing and in one cell of its face, in Sn₂, Sn₂ at 2.9 Å"], "other_endings": [], "bonding": "shortest distance across 3.18 Å (Sn–Se, the film's atom first); contacts within 1.17 times their covalent radii and 0.7 Å of both atoms' shortest: none", "structure": {"cell_A": [[0.0, 6.575, 0.0], [-5.694, -3.287, 0.0], [0.0, 0.0, 48.0]], "symbols": "Se Zr Se Se Zr Se Se Zr Se Se Zr Se Se Zr Se Se Zr Se Se Zr Se Se Zr Se Se Zr Se Se Zr Se Se Zr Se Se Zr Se Sn Sn Sn Sn Sn Sn Sn Sn Sn Sn Sn Sn Sn Sn Sn Sn", "substrate_atoms": 36, "positions_from_the_learned_potential_A": [[-1.9, 1.1, 7.25], [-3.8, -0.01, 8.81], [-3.8, 2.19, 10.37], [-1.9, 1.1, 13.39], [-3.8, -0.0, 14.96], [-3.8, 2.19, 16.52], [-1.9, 1.1, 19.58], [-3.8, -0.0, 21.15], [-3.8, 2.19, 22.72], [-1.89, 1.1, 25.7], [-3.79, 0.01, 27.24], [-3.79, 2.19, 28.85], [-3.79, 4.38, 7.25], [-0.0, 6.57, 8.81], [-0.0, 2.19, 10.37], [-3.8, -2.19, 13.39], [0.0, 0.0, 14.96], [-0.0, 2.19, 16.52], [-3.8, -2.19, 19.58], [0.0, 0.0, 21.15], [-0.0, 2.19, 22.72], [-3.78, 4.39, 25.71], [-5.68, -3.27, 27.25], [-5.69, -1.08, 28.85], [-5.69, 1.1, 7.25], [-1.9, 3.28, 8.81], [-1.9, -1.09, 10.37], [-0.0, 4.38, 13.39], [-1.9, 3.29, 14.96], [-1.9, 5.48, 16.52], [-0.0, 4.38, 19.58], [-1.9, 3.29, 21.15], [-1.9, 5.48, 22.72], [-5.69, 1.11, 25.71], [-1.88, 3.29, 27.25], [-1.88, -1.08, 28.84], [-1.14, 2.77, 40.75], [-0.91, -0.38, 40.75], [-1.23, -0.57, 37.79], [-0.82, 2.95, 37.79], [-1.2, 2.72, 34.87], [-0.84, -0.33, 34.85], [-1.36, -0.68, 31.81], [-0.79, 2.83, 31.89], [-3.99, 1.12, 40.75], [-3.76, -2.03, 40.75], [-4.08, -2.21, 37.79], [-3.67, 1.31, 37.79], [-4.07, 1.08, 34.86], [-3.61, -1.97, 34.91], [-4.05, -2.15, 32.04], [-3.73, 1.45, 31.84]], "relaxed_positions_A": [[-1.9, 1.1, 7.25], [-3.8, -0.01, 8.81], [-3.8, 2.19, 10.37], [-1.9, 1.1, 13.39], [-3.8, 0.0, 14.96], [-3.8, 2.19, 16.52], [-1.9, 1.1, 19.58], [-3.8, 0.0, 21.15], [-3.8, 2.19, 22.72], [-1.89, 1.1, 25.7], [-3.79, 0.0, 27.24], [-3.79, 2.19, 28.84], [-3.79, 4.38, 7.25], [-0.0, 6.57, 8.81], [-0.0, 2.19, 10.37], [-3.8, -2.19, 13.39], [0.0, 0.0, 14.96], [0.0, 2.19, 16.52], [-3.8, -2.19, 19.58], [0.0, 0.0, 21.15], [0.0, 2.19, 22.72], [-3.78, 4.39, 25.7], [-5.68, -3.28, 27.24], [-5.68, -1.09, 28.84], [-5.69, 1.1, 7.25], [-1.9, 3.28, 8.81], [-1.9, -1.09, 10.37], [0.0, 4.38, 13.39], [-1.9, 3.29, 14.96], [-1.9, 5.48, 16.52], [0.0, 4.38, 19.58], [-1.9, 3.29, 21.15], [-1.9, 5.48, 22.72], [-5.69, 1.1, 25.7], [-1.89, 3.29, 27.26], [-1.88, -1.09, 28.84], [-1.15, 2.77, 40.86], [-0.92, -0.38, 40.86], [-1.24, -0.56, 37.9], [-0.83, 2.96, 37.9], [-1.2, 2.69, 34.95], [-0.9, -0.34, 34.94], [-1.27, -0.61, 31.92], [-0.84, 2.87, 31.99], [-4.0, 1.13, 40.86], [-3.76, -2.02, 40.86], [-4.09, -2.21, 37.9], [-3.68, 1.32, 37.9], [-4.12, 1.1, 34.95], [-3.6, -1.94, 34.95], [-4.04, -2.16, 32.04], [-3.72, 1.37, 31.96]], "largest_force_eV_per_A": 0.02}, "notes_on_the_results": {"warnings": ["The Fermi level has reached r²SCAN's own conduction band, whose carriers hold it back, so the barriers are less sure. The edges are read just behind the relaxed atoms."]}, "run_times": ["structure search with the learned potential PET-MAD and D3 (52 atoms): 66 s on 16 vCPUs (AMD EPYC).", "r²SCAN+rVV10 potentials and edges of a bulk crystal in our DFT code (3 atoms): 6 s on 16 vCPUs (AMD EPYC).", "HSE06 band edges of a bulk crystal in our DFT code (3 atoms): 7 s on 16 vCPUs (AMD EPYC).", "r²SCAN+rVV10 relaxation of a slab in our DFT code, 3 runs (16 to 52 atoms): 30 to 297 s each on 16 vCPUs (AMD EPYC).", "r²SCAN+rVV10 single point of a slab in our DFT code, 3 runs (16 to 52 atoms): 21 to 175 s each on 16 vCPUs (AMD EPYC, Intel Xeon)."]}